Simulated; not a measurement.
{"property": "segregation of a dopant, solute or vacancy to a planar fault", "host": "InAs", "host_structure": "zinc-blende", "fault": "antiphase boundary on (1 1 0)", "guest": "Te on a site of As, at a charge of +1", "series": ["Guests on sites of As at the antiphase boundary on (1 1 0) in zinc-blende InAs"], "definition": "A segregation energy is that of the cell with the guest at a site, less that with it at the reference, 7.6 Å from the fault's middle. A negative one means that the fault binds the guest. The two elements change places across the boundary, so that as built like atoms bond, as many of each. As the clean fault relaxed, its two sides moved 0.6 Å sideways from the ideal structure's. The cell has a uniform background of opposite charge, and no free carriers. The record is for this charge alone, which needn't be the stable one.", "method": "r²SCAN in our DFT code, with plane waves and PAW, in a fixed periodic cell of 128 sites, in which the faults lie 17 Å apart and the guest 10.6 Å from its images. The learned potential PET-MAD, which knows no charge, relaxed 16 starts, with the guest or its neighbours pushed off each site. r²SCAN relaxed every atom, from each ideal site, shaken and without symmetry. The plane waves faded out smoothly about a cutoff of 390 eV, with Gaussian smearing of 0.01 eV, and energies are taken to zero width. The k-mesh was 2×2×1, shifted off Γ. Our DFT code's search for lower electronic states ran on each final structure, and included magnetic ones. HSE06 and PBEsol repeated the main sites as single points on r²SCAN's structures, at 300 and 300 eV. The structures were scaled by 0.996 for PBEsol, which brings the pure host to that functional's own volume. As one of a random few per cent, r²SCAN's single points were repeated in VASP 6.6.1, at 520 eV and from our DFT code's moments. There is no spin–orbit coupling, and no vibration or temperature. Neighbours are listed out to 3.23 Å, or to 1.22 times the nearest one's distance if that is more.", "known_errors": "No segregation energy has been checked against a measurement. Wider or longer cells moved ten guests' energies by 0.003 eV (3%) on average, and at most by 0.019. A search with about three times the starts, and harder shakes, changed one of 32 cases drawn at random by over 0.01 eV: an interstitial H, by 0.08. None of those guests had a lone pair.", "segregation_energy_on_the_site_nearest_the_fault's_middle_eV": {"r2SCAN": 0.245, "HSE06": 0.252, "PBEsol": 0.238, "r2SCAN in VASP": 0.242}, "agreement": "The methods agree on the sign. They span 0.014, or 6% of their mean size.", "lowest_site_near_the_fault": {"height_ang": -3.3, "segregation_energy_eV": {"r2SCAN": 0.0, "HSE06": 0.0, "PBEsol": -0.001, "r2SCAN in VASP": 0.001}}, "sites": [{"height_ang": -1.09, "segregation_energy_eV": {"r2SCAN": 0.245, "HSE06": 0.252, "PBEsol": 0.238, "r2SCAN in VASP": 0.242}, "r2SCAN": {"without_the_guest": {"neighbours_ang": "1 As at 2.455, 2 In at 2.674, 1 In at 2.696", "bader_charge_e": -0.57}, "neighbours_ang": "1 As at 2.634, 2 In at 2.936, 1 In at 2.970", "move_off_the_site_ang": 0.02, "bader_charge_e": -0.41, "gap_on_a_mesh_that_misses_the_band_edges_eV": 0.98}}, {"height_ang": -3.3, "segregation_energy_eV": {"r2SCAN": 0.0, "HSE06": 0.0, "PBEsol": -0.001, "r2SCAN in VASP": 0.001}, "r2SCAN": {"without_the_guest": {"neighbours_ang": "1 In at 2.636, 3 In at 2.642", "bader_charge_e": -0.85}, "neighbours_ang": "1 In at 2.881, 2 In at 2.886, 1 In at 2.894", "move_off_the_site_ang": 0.02, "bader_charge_e": -0.68, "gap_on_a_mesh_that_misses_the_band_edges_eV": 1.1}}, {"height_ang": -5.38, "segregation_energy_eV": {"r2SCAN": -0.008}, "r2SCAN": {"without_the_guest": {"neighbours_ang": "2 In at 2.645, 1 In at 2.651, 1 In at 2.658", "bader_charge_e": -0.84}, "neighbours_ang": "2 In at 2.890, 1 In at 2.898, 1 In at 2.910", "move_off_the_site_ang": 0.01, "bader_charge_e": -0.67, "gap_on_a_mesh_that_misses_the_band_edges_eV": 1.19}}, {"height_ang": -7.61, "role": "the reference", "stands_at_eV": 0.0, "r2SCAN": {"without_the_guest": {"neighbours_ang": "1 In at 2.640, 3 In at 2.647", "bader_charge_e": -0.84}, "neighbours_ang": "3 In at 2.889, 1 In at 2.898", "move_off_the_site_ang": 0.01, "bader_charge_e": -0.67, "gap_on_a_mesh_that_misses_the_band_edges_eV": 1.24}}], "clean_fault_r2SCAN": {"energy_mJ_per_m2": 436, "expansion_along_the_normal_ang": 0.04, "volume_for_each_site_ang3": 28.57}, "perfect_crystal_r2SCAN": {"space_group": "F-43m (216)", "unstrained_cell_to_which_the_indices_refer": {"a_ang": 6.109, "b_ang": 6.109, "c_ang": 6.109, "alpha": 90.0, "beta": 90.0, "gamma": 90.0}, "bulk_modulus_at_fixed_shape_and_sites_GPa": 57, "unstrained_gap_eV": 0.09}, "structures_r2SCAN": {"about": "The atoms are those nearest the guest, in Å from it, with z along the fault's normal.", "cell_ang": [[8.64, -6.109, 0.0], [8.64, 6.109, 0.0], [0.0, 0.0, 34.639]], "at_a_height_of_-1.09_ang": ["Te 0.000 0.000 0.000", "As 0.000 1.189 2.350", "In -2.363 -1.741 0.049", "In 2.363 -1.742 0.049", "In 0.000 1.774 -2.382", "In -2.198 2.724 2.161", "In 2.197 2.724 2.161", "As -2.164 -2.972 -2.261", "As 2.164 -2.972 -2.261", "As 4.361 0.004 -0.011", "As -4.361 0.004 -0.011", "As 0.000 0.058 -4.363", "In 0.000 -0.563 4.407", "As -2.194 3.189 -2.243", "As 2.194 3.189 -2.243", "In 2.167 -3.457 2.200", "In -2.168 -3.457 2.200"], "at_the_reference": ["Te 0.000 0.000 0.000", "In 0.000 1.658 2.364", "In -2.352 -1.676 0.080", "In 2.352 -1.677 0.080", "In 0.000 1.662 -2.373", "As 2.169 -3.079 -2.129", "As -2.169 -3.079 -2.129", "As -2.189 3.083 -2.108", "As 2.189 3.083 -2.108", "As 4.352 0.017 0.000", "As -4.352 0.017 0.000", "As 0.000 -0.004 4.371", "As 0.000 -0.013 -4.388", "As 2.169 -3.083 2.286", "As -2.169 -3.083 2.286", "As -2.194 3.087 2.261", "As 2.194 3.087 2.261"]}, "run_times": ["r²SCAN relaxation of the perfect crystal, in our DFT code (2 atoms): 10 s on 8 vCPUs (AMD EPYC).", "a search of a boundary's structures on the learned potential PET-MAD (32 atoms): 30 s on 16 vCPUs (AMD EPYC).", "r²SCAN relaxation of a fault, with single points of it and of the perfect crystal, in our DFT code (32 atoms): 606 s on 16 vCPUs (AMD EPYC 9755).", "a search of a guest's sites and forms on the learned potential PET-MAD (128 atoms): 39 s on 16 vCPUs (Intel Xeon).", "r²SCAN runs of the wide cell without a guest, in our DFT code, 2 runs (128 atoms): 37 to 507 s each on 16 vCPUs (AMD EPYC, Intel Xeon).", "r²SCAN relaxation and single point of a guest at one site, in our DFT code, 4 runs (128 atoms): 307 to 579 s each on 16 vCPUs (AMD EPYC, Intel Xeon).", "HSE06 single points on r²SCAN's structures, in our DFT code (128 atoms): 3,569 s on 32 vCPUs (Intel Xeon).", "PBEsol search for the perfect crystal's volume, in our DFT code (2 atoms): 4 s on 8 vCPUs (AMD EPYC).", "PBEsol single points on r²SCAN's structures, in our DFT code, 3 runs (128 atoms): 146 to 258 s each on 16 vCPUs (AMD EPYC, Intel Xeon, Intel Xeon 6975P-C)."]}